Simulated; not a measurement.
{"title": "Ordered monolayers of R–C≡CH (R = 1H,1H,2H,2H-perfluorodecyl) on Si(110), with one H on each top Si atom", "method": "Plane-wave PAW DFT in VASP 6.6.1, at 0 K with no vibrations. rev-vdW-DF2 relaxed the structures, and r²SCAN+rVV10, optB88-vdW and BEEF-vdW are single points on those. The three vdW-DFs use VASP's recommended PAW datasets at 500 eV, and r²SCAN+rVV10 harder ones at 600 eV. The single points have real-space projectors, a dipole correction and on a metal a finer mesh of k-points than the relaxations. Smearing is Gaussian, of 0.15 eV on a metal and otherwise 0.03, and energies are extrapolated to none. At each density, rigid molecules with extended chains were packed from random starts, the learned potential PET-MAD-S with D3 relaxed and varied the best of those, and DFT relaxed the lowest few. The free molecule is the lowest of up to four conformers, with its chain extended.", "known_errors": "This kind of calculation missed our marks against measured monolayers, each of which was compared at its measured density, or else at the one with the lowest energy per molecule. For 33 layers the change of work function was off by 0.5 to 0.6 eV (69 to 87%, by the functional), mostly too negative, which is about as poor as guessing one value. Only 8 of those were measured from a clean face, and there rev-vdW-DF2 was off by 0.4 eV (56%). The tilts of 22 were off by 23° (109%), mostly too large. The thicknesses of 13 were off by 18%, and the densities of 18 by 19%, both mostly too small. The energies are unchecked. A second, harder search of 55 random layers found a packing over 0.1 eV lower for 3 of them, by up to 0.3 eV (16%). It moved their changes of work function, which depend strongly on the packing, by about 0.14 eV (12%) on average, and by up to 1.6 eV. Finer k-points moved 16 layers' energies by at most 0.02 eV (0.3% on average). The layer is a perfect crystal with at most three molecules in its cell, on a flat face. So small a cell can space the heads unevenly, which overstates a layer's crowding. A real layer has disordered chains, domains and pinholes, and may rebuild the face, as thiolates do on Cu, Ag and Au by binding adatoms. The search started from the stated form of the head, with acidic protons free to move, so another form may be lower. No barrier to forming the layer, or to its falling apart, was calculated. The energies leave out the entropy that a gas loses on binding, and any solvent, so they don't by themselves say which density forms. ", "face": {"name": "Si(110), with one H on each top Si atom", "made": "The slab was cut from the bulk crystal, with 5 atomic layers and an H-capped back. The lowest layer and its H are held. It keeps the lattice constants of r²SCAN+rVV10, and was relaxed again in each layer's own cell."}, "molecule": {"formula": "C₁₂H₅F₁₇", "smiles": "C#CCCC(F)(F)C(F)(F)C(F)(F)C(F)(F)C(F)(F)C(F)(F)C(F)(F)C(F)(F)F", "R": "1H,1H,2H,2H-perfluorodecyl"}, "equation": "Si–H* + R–C≡CH → Si–CH=CHR*", "notation": "* marks what is on the face, and a negative energy is downhill from the clean face and the gas. A tilt is from the face's normal, and the thickness runs from the clean face's highest atom to each molecule's highest, both other than H, and is averaged over the cell's molecules. The change of work function is that of the vacuum level over the face, against that under the slab. It leaves out band bending.", "layers": [{"molecules_per_nm²": 3.19, "area_per_molecule_Å²": 31.3, "molecules_in_the_cell": 2, "k_points": "2×3", "energy_of_the_equation_per_molecule_eV": {"rev-vdW-DF2": -2.66, "r²SCAN+rVV10": -2.88, "optB88-vdW": -3.11, "BEEF-vdW": -2.68}, "energy_per_area_in_rev-vdW-DF2_eV_per_nm²": -8.5, "change_of_work_function_eV": {"rev-vdW-DF2": 0.27, "r²SCAN+rVV10": 0.26, "optB88-vdW": 0.28, "BEEF-vdW": 0.3}, "tilt_of_each_tail_degrees": [36, 36], "thickness_Å": 14.5, "gauche_bonds_within_the_cell's_tails": 0, "each_molecule's_bonds_to_the_face_Å": ["C–Si 1.87", "C–Si 1.88"], "packings_relaxed_with_the_potential": 80, "DFT's_other_packings_above_it_eV_per_molecule": [0.0, 0.02]}, {"molecules_per_nm²": 2.39, "area_per_molecule_Å²": 41.8, "molecules_in_the_cell": 1, "k_points": "3×3", "energy_of_the_equation_per_molecule_eV": {"rev-vdW-DF2": -2.67, "r²SCAN+rVV10": -2.82, "optB88-vdW": -3.11, "BEEF-vdW": -2.7}, "energy_per_area_in_rev-vdW-DF2_eV_per_nm²": -6.4, "change_of_work_function_eV": {"rev-vdW-DF2": 0.54, "r²SCAN+rVV10": 0.53, "optB88-vdW": 0.55, "BEEF-vdW": 0.55}, "tilt_of_each_tail_degrees": [54], "thickness_Å": 11.5, "gauche_bonds_within_the_cell's_tails": 0, "each_molecule's_bonds_to_the_face_Å": ["C–Si 1.88"], "packings_relaxed_with_the_potential": 80, "DFT's_other_packings_above_it_eV_per_molecule": [0.0, 0.08]}], "between_the_densities": {"molecules_per_nm²_with_the_lowest_energy_per_molecule": {"rev-vdW-DF2": 2.39, "r²SCAN+rVV10": 3.19, "optB88-vdW": 3.19, "BEEF-vdW": 2.39}, "one_density_is_within_0.05_eV_of_the_lowest_in_every_method": true, "energy_of_each_added_molecule_eV": {"from 2.39 to 3.19 per nm²": {"rev-vdW-DF2": -2.6, "r²SCAN+rVV10": -3.1, "optB88-vdW": -3.1, "BEEF-vdW": -2.6}}, "note": "An added molecule's energy is a small difference between two layers, which magnifies their errors several times."}, "structure_of_one_layer": {"molecules_per_nm²": 2.39, "cell_Å": [[-3.844, 5.436, 0.0], [-3.844, -5.436, 0.0], [0.0, 0.0, 48.0]], "atoms_Å": ["Si -5.77 -1.36 2.21 held", "H -5.77 -2.23 1.00 held", "Si -3.84 0.00 2.21 held", "H -3.84 0.87 1.00 held", "Si -3.85 -4.08 4.14", "Si -1.92 2.72 4.14", "Si -1.92 -1.36 6.06", "Si -3.85 5.44 6.08", "Si -3.85 -4.07 8.01", "Si -5.77 2.71 7.98", "Si -1.90 -1.35 9.89", "H -1.85 -2.24 11.11", "Si -3.86 5.47 9.95", "Si -1.92 -1.36 2.21 held", "H -1.92 -2.23 1.00 held", "Si 0.00 0.00 2.21 held", "H -3.84 -4.56 1.00 held", "Si -3.84 1.36 4.14", "Si -5.77 2.72 4.14", "Si -5.77 -1.36 6.07", "Si -3.84 -0.00 6.07", "Si -3.84 1.35 8.00", "Si -5.77 -2.71 8.01", "Si -5.79 -1.33 9.92", "H -5.82 -2.20 11.15", "Si -3.84 -0.02 9.93", "H -3.85 0.88 11.13", "C -4.00 -4.36 11.50", "C -4.78 -4.68 12.55", "C -5.04 -3.80 13.73", "C -6.56 -3.62 13.91", "C -6.90 -2.71 15.07", "F -6.51 -1.41 14.79", "F -6.22 -3.10 16.21", "C -8.43 -2.69 15.41", "F -9.10 -2.18 14.32", "F -8.83 -3.99 15.59", "C -8.85 -1.87 16.69", "F -8.22 -2.43 17.76", "F -8.41 -0.58 16.53", "C -10.40 -1.83 16.98", "F -10.99 -1.13 15.96", "F -10.89 -3.10 16.99", "C -10.78 -1.14 18.34", "F -10.17 -1.82 19.36", "F -10.30 0.14 18.32", "C -12.32 -1.10 18.66", "F -12.97 -0.51 17.62", "F -12.76 -2.39 18.79", "C -12.69 -0.32 19.97", "F -12.03 -0.87 21.03", "F -12.32 0.98 19.83", "C -14.22 -0.33 20.33", "F -14.95 0.22 19.34", "F -14.39 0.40 21.45", "F -14.66 -1.58 20.56", "H -3.47 -3.40 11.54", "H -5.33 -5.64 12.55", "H -4.55 -2.82 13.60", "H -4.63 -4.26 14.65", "H -7.02 -3.20 13.01", "H -7.04 -4.60 14.10"]}, "run_times": ["rev-vdW-DF2 relaxation of a molecule in VASP, with the learned potential PET-MAD-S choosing the steps (34 atoms): 715 s on 32 vCPUs (AMD EPYC).", "single points of a molecule in VASP, in rev-vdW-DF2, optB88-vdW, BEEF-vdW (34 atoms): 3,075 s on 32 vCPUs (AMD EPYC).", "single points of a molecule in VASP, in r²SCAN+rVV10 (34 atoms): 609 s on 32 vCPUs (AMD EPYC).", "single points of a molecule in VASP, in rev-vdW-DF2, optB88-vdW (34 atoms): 1,267 s on 32 vCPUs (AMD EPYC).", "search over packings with the learned potential PET-MAD-S and D3 (110 atoms): 917 s on 32 vCPUs (AMD EPYC).", "rev-vdW-DF2 relaxation in VASP, with the learned potential PET-MAD-S choosing the steps, 6 runs (62 to 110 atoms): 276 to 1,093 s each on 32 vCPUs (AMD EPYC, Intel Xeon).", "rev-vdW-DF2 relaxation in VASP, with the learned potential PET-MAD-S choosing the steps, 6 runs (28 to 42 atoms): 182 to 321 s each on 16 vCPUs (AMD EPYC, Intel Xeon).", "single points in VASP, in rev-vdW-DF2, optB88-vdW, BEEF-vdW, 2 runs (62 to 110 atoms): 384 to 745 s each on 32 vCPUs (AMD EPYC, Intel Xeon).", "single points in VASP, in r²SCAN+rVV10, 4 runs (28 to 110 atoms): 209 to 1,272 s each on 32 vCPUs (AMD EPYC).", "single points in VASP, in rev-vdW-DF2, with spin, 2 runs (62 to 110 atoms): 535 to 679 s each on 32 vCPUs (AMD EPYC, Intel Xeon).", "single points in VASP, in rev-vdW-DF2, optB88-vdW, BEEF-vdW, 2 runs (28 to 42 atoms): 380 to 521 s each on 16 vCPUs (AMD EPYC).", "search over packings with the learned potential PET-MAD-S and D3 (62 atoms): 368 s on 16 vCPUs (AMD EPYC)."]}